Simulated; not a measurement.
{"property": "nucleation of a metal on a surface: a small cluster, flat against heaped", "metal": "Rh", "atoms": 6, "substrate": "bare α-Al₂O₃(0001)", "series": ["Rh clusters on bare α-Al₂O₃(0001), by the number of atoms", "Clusters of 6 atoms on bare α-Al₂O₃(0001), by the metal", "Clusters of 6 Rh atoms, by the substrate"], "slab": "The slab was cut from the bulk crystal, with 4 Al–O₃–Al layers, of which the lowest is held. Its back is bare and relaxed. Its cell has 140 atoms.", "method": "Plane-wave PAW DFT, with a dipole correction, a 2×2 k-mesh and 0.03 eV of Gaussian smearing, from which the energies are extrapolated to none. r²SCAN+rVV10 (cutoff 570 eV) chose the structures. PBEsol (510 eV) and rev-vdW-DF2 (510 eV) relaxed those again wherever they give a value, with no wider search. All are on r²SCAN+rVV10's lattice. HSE06+D3(BJ) (510 eV) gives single points on r²SCAN+rVV10's structures. In the DFT code each final energy had a search for lower electronic states with collinear spins, which doesn't try every magnetic order. There is no spin–orbit, zero-point or thermal term, and no vibrations were calculated. The free atom is in each method's lowest state, which needn't be the real atom's.", "search": "The learned potentials PET-MAD-S v1.6.0 and PET-OMat-S v1.0.0 (with D3) and a third one relaxed 510 random, grown and altered starts, and any that split or came within 4.3 Å of its periodic image was dropped. r²SCAN+rVV10 at 450 eV on a 1×1 k-mesh shifted off Γ began to relax 21 of their low structures, and went on with 8, of which 4 had the full settings. A potential also chose some of the relaxations' steps, but every structure here ends on DFT's own forces (at most 0.06 eV/Å, or 0.08 in the other relaxed methods).", "definitions": "A cluster is heaped if an atom sits on top of others, or stands over 1.2 Å above one and clearly further from the slab, so an upright one counts. Any other is called flat, and can be tilted, puckered or even three-dimensional. Either may be a saddle. One under which a bond of the slab has parted counts apart, as reacted. Reactions, alloying and defects weren't searched for. But for their difference, the energies are of the lower of flat and heaped, and a positive binding is a gain.", "known_errors": "This method missed our own marks against measurements. In r²SCAN+rVV10, dimers' binding on metals had a median error of 47% (0.09 eV; always guessing the measured median gives 34%), too strong in 6 of 14, with the right sign in 10 of 11 changes over 0.1 eV. Lone atoms' binding, nearly all on metals, had a median error of 26% (0.53 eV; always guessing the measured median gives 15%), too strong in 21 of 26, with the right sign in 48 of 62 changes over 0.1 eV. Whether the flat cluster of six is the lower gave the observed wetting in 50 of 59 pairs, and wrongly said 'wets' in 9 and 'does not wet' in 0, while guessing that metals alone are wetted gets 50. No nitride, silica or passivated face was among these. A search of twice the effort from another seed, on 25 random pairs of this sort, ended over 0.1 eV lower for 8 of 129 structures and as much higher for 1 (by at most 1.2 eV, or 11% of that one's binding against free atoms). It found 6 forms that the first hadn't, and missed 3. With a denser mesh (and a metal one layer thicker) or a wider sheet, the binding per atom of 12 clusters of four against free atoms moved by at most 0.09 eV (2%). Heaped less flat moved by at most 0.11 eV (10% of its mean size), but for one case whose new search missed the lowest heap, by 2.0 eV.", "doubts": ["Some of these results are doubtful; see the notes after them."], "note": "Its flat form's atoms differ in height by 1.5 Å, so that form isn't a level layer.", "energies_eV": {"heaped less flat, for the whole cluster (positive if flat is lower)": {"r²SCAN+rVV10": 0.35, "PBEsol": 0.26, "rev-vdW-DF2": 0.2, "HSE06+D3(BJ)": 0.5}, "binding per atom, against lone adatoms": {"r²SCAN+rVV10": 1.65, "PBEsol": 1.99, "rev-vdW-DF2": 1.76, "HSE06+D3(BJ)": 1.3}, "binding of the last atom, against a lone adatom": {"r²SCAN+rVV10": 2.2, "PBEsol": 2.59, "rev-vdW-DF2": 2.24}, "energy per atom over the bulk metal": {"r²SCAN+rVV10": 2.03, "PBEsol": 2.21, "rev-vdW-DF2": 2.05}, "binding per atom, against free atoms": {"r²SCAN+rVV10": 3.76, "PBEsol": 4.46, "rev-vdW-DF2": 4.06, "HSE06+D3(BJ)": 3.21}, "binding against two clusters, of 4 and 2 atoms": {"r²SCAN+rVV10": 2.94, "PBEsol": 3.4, "rev-vdW-DF2": 3.01, "HSE06+D3(BJ)": 2.42}, "binding against two clusters, of 3 and 3 atoms": {"r²SCAN+rVV10": 3.58, "PBEsol": 4.47, "rev-vdW-DF2": 4.0}}, "agreement_on_the_sign": {"heaped less flat, for the whole cluster (positive if flat is lower)": "all 4 methods agree", "binding per atom, against lone adatoms": "all 4 methods agree"}, "structures_in_r²SCAN+rVV10": {"surface_cell_ang": [[12.58, 0.0], [-6.29, 10.89]], "flat": {"shape": "three-dimensional", "raised_atoms": 0, "distances_between_neighbours_ang": [2.42, 2.43, 2.45, 2.45, 2.49, 2.5, 2.54, 2.58, 2.75], "each_atom's_nearest_in_the_slab_ang": ["Al 2.50", "Al 2.79, O 3.09", "O 2.19, O 2.20, O 2.38", "O 2.12, O 2.38", "Al 2.47", "O 2.22, O 2.28, O 2.33"], "heights_over_the_clean_slab's_highest_atom_but_H_ang": [2.92, 2.62, 1.47, 1.65, 2.85, 1.5], "largest_move_of_a_slab_atom_but_H_ang": 0.54, "bader_charge_e": -0.41, "atoms'_Hirshfeld_moments_muB": [0.4, 1.1, 1.0, 1.0, 0.8, 1.4], "moment_of_the_cell_muB": 6.0, "highest_filled_and_lowest_empty_level_on_the_mesh_from_the_vacuum_eV": [-4.46, -3.96], "binding_within_the_cluster_lifted_off_and_frozen_eV": 15.0, "binding_of_that_frozen_cluster_to_the_slab_eV": 7.55, "distance_to_its_periodic_image_ang": 8.3, "atoms_from_its_middle_ang": ["Rh 0.38 2.06 0.75", "Rh -0.82 -0.21 0.45", "Rh -1.63 1.77 -0.70", "Rh 1.67 0.41 -0.52", "Rh 1.21 -1.65 0.68", "Rh -0.81 -2.38 -0.67"], "nearest_slab_atoms_ang": ["O 1.51 -0.53 -2.41", "O -0.40 1.55 -2.49", "O -2.95 1.08 -2.33", "O -1.18 -1.13 -2.47", "O 0.48 -3.12 -2.40", "O -2.04 -3.52 -2.29", "O 2.32 1.93 -2.24", "O -2.06 3.49 -2.28", "Al 1.77 -2.15 -1.67", "Al 0.78 2.61 -1.65", "Al -2.63 -0.54 -1.65", "Al -1.81 2.03 -3.62", "Al -0.91 -2.59 -3.61", "O 4.03 -0.05 -2.29", "Al 2.65 0.47 -3.53", "Al -0.01 -0.02 -3.28"]}, "heaped": {"shape": "three-dimensional", "raised_atoms": 1, "distances_between_neighbours_ang": [2.37, 2.41, 2.44, 2.47, 2.48, 2.51, 2.55, 2.55, 2.56, 3.02, 3.17], "each_atom's_nearest_in_the_slab_ang": ["Al 2.56", "O 2.23", "O 2.11, O 2.19", "Al 3.52", "Al 2.47", "O 2.21, O 2.22, O 2.39"], "heights_over_the_clean_slab's_highest_atom_but_H_ang": [2.85, 1.92, 1.43, 3.61, 2.85, 1.52], "largest_move_of_a_slab_atom_but_H_ang": 0.52, "bader_charge_e": -0.39, "atoms'_Hirshfeld_moments_muB": [0.7, 1.0, 0.5, 1.4, 0.9, 1.2], "moment_of_the_cell_muB": 6.0, "highest_filled_and_lowest_empty_level_on_the_mesh_from_the_vacuum_eV": [-4.42, -3.91], "binding_within_the_cluster_lifted_off_and_frozen_eV": 15.54, "binding_of_that_frozen_cluster_to_the_slab_eV": 6.66, "distance_to_its_periodic_image_ang": 8.6, "atoms_from_its_middle_ang": ["Rh -1.21 -0.27 0.48", "Rh 1.15 0.03 -0.44", "Rh -0.24 -2.07 -0.93", "Rh 0.73 -1.73 1.25", "Rh 0.80 2.18 0.49", "Rh -1.22 1.86 -0.84"], "nearest_slab_atoms_ang": ["O -0.77 -1.02 -2.68", "O 0.91 -3.00 -2.54", "O -2.50 1.18 -2.51", "O 0.06 1.66 -2.64", "O 1.90 -0.34 -2.51", "O -1.59 3.59 -2.45", "O -1.61 -3.41 -2.48", "Al 1.34 2.69 -1.87", "Al -2.26 -0.46 -1.85", "Al 2.21 -1.98 -1.94", "Al -0.49 -2.49 -3.83", "Al -1.36 2.15 -3.79", "Al 0.42 0.10 -3.49", "O 2.83 2.09 -2.54"]}}, "states_in_HSE06+D3(BJ)": {"flat": {"moment_of_the_cell_muB": 4.0, "highest_filled_and_lowest_empty_level_on_the_mesh_from_the_vacuum_eV": [-4.87, -3.53]}, "heaped": {"moment_of_the_cell_muB": 6.0, "highest_filled_and_lowest_empty_level_on_the_mesh_from_the_vacuum_eV": [-4.63, -3.5]}, "clean slab": {"band_edges_from_the_vacuum_on_a_3x3_mesh_through_Gamma_eV": [-7.36, -1.19]}, "D3's_part_of_heaped_less_flat_which_can_jump_with_coordination_eV": 0.16}, "lone_adatom": {"binding_against_the_free_atom_eV": {"r²SCAN+rVV10": 2.11, "PBEsol": 2.47, "rev-vdW-DF2": 2.3, "HSE06+D3(BJ)": 1.91}, "in_r²SCAN+rVV10": {"each_atom's_nearest_in_the_slab_ang": ["O 2.11, Al 2.38, O 2.39"], "heights_over_the_clean_slab's_highest_atom_but_H_ang": [1.67], "largest_move_of_a_slab_atom_but_H_ang": 0.41, "bader_charge_e": -0.06, "atoms'_Hirshfeld_moments_muB": [1.1], "moment_of_the_cell_muB": 1.0, "highest_filled_and_lowest_empty_level_on_the_mesh_from_the_vacuum_eV": [-4.34, -2.83]}}, "free_atom's_unpaired_electrons": {"r²SCAN+rVV10": 3.0, "PBEsol": 3.0, "rev-vdW-DF2": 3.0, "HSE06+D3(BJ)": 3.0}, "bulk_metal_cohesive_energy_eV": {"r²SCAN+rVV10": 5.79, "PBEsol": 6.67, "rev-vdW-DF2": 6.11}, "clean_slab_in_r²SCAN+rVV10": {"band_edges_from_the_vacuum_on_a_3x3_mesh_through_Gamma_eV": [-6.64, -1.28]}, "other_runs": "Those of the lone adatom, the clean slab and the other references are in this pair's record of two atoms, and each smaller cluster's in its own.", "notes_on_the_results": {"doubts": ["The program questioned the state or energy of the flat cluster in HSE06+D3(BJ) (unfinished_search)."]}, "run_times": ["relaxations with a learned potential, and not DFT, 5 runs (146 atoms): 2 to 30 s each on one shared H100.", "search for a cluster's structures on the learned potential PET-MAD-S v1.6.0 (146 atoms): 1,241 s on 8 vCPUs (AMD EPYC).", "search for a cluster's structures on the learned potential PET-OMat-S v1.0.0 (146 atoms): 698 s on 8 vCPUs (Intel Xeon).", "r²SCAN+rVV10 points of a first look at a cluster, in the DFT code, 8 runs (146 atoms): 232 to 554 s each on 8 vCPUs (AMD EPYC, Intel Xeon).", "r²SCAN+rVV10 points of a first look at a cluster (first steps chosen on PET-OMat-S v1.0.0, corrected to them), in the DFT code, 6 runs (146 atoms): 276 to 592 s each on 8 vCPUs (AMD EPYC, Intel Xeon).", "r²SCAN+rVV10 points of a first look at a cluster (first steps chosen on PET-MAD-S v1.6.0, corrected to them), in the DFT code, 7 runs (146 atoms): 201 to 571 s each on 8 vCPUs (AMD EPYC).", "r²SCAN+rVV10 points that relax a cluster (first steps chosen on PET-MAD-S v1.6.0, corrected to them), in the DFT code, 3 runs (146 atoms): 258 to 662 s each on 8 vCPUs (AMD EPYC, Intel Xeon).", "r²SCAN+rVV10 points that relax a cluster (first steps chosen on PET-OMat-S v1.0.0, corrected to them), in the DFT code, 3 runs (146 atoms): 236 to 720 s each on 8 vCPUs (AMD EPYC, Intel Xeon).", "r²SCAN+rVV10 points that relax a cluster, in the DFT code, 2 runs (146 atoms): 220 to 686 s each on 8 vCPUs (AMD EPYC, Intel Xeon).", "r²SCAN+rVV10 points that relax a cluster, with the search for lower states (first steps chosen on PET-MAD-S v1.6.0, corrected to them), in the DFT code, 2 runs (146 atoms): 2,693 to 3,418 s each on 16 vCPUs (AMD EPYC).", "r²SCAN+rVV10 points that relax a cluster, with the search for lower states (first steps chosen on PET-OMat-S v1.0.0, corrected to them), in the DFT code (146 atoms): 2,387 s on 16 vCPUs (AMD EPYC).", "r²SCAN+rVV10 points that relax a cluster, with the search for lower states, in the DFT code (146 atoms): 1,369 s on 16 vCPUs (AMD EPYC).", "PBEsol points that relax a cluster, with the search for lower states (first steps chosen on PET-MAD-S v1.6.0, corrected to them), in the DFT code (146 atoms): 481 s on 16 vCPUs (AMD EPYC).", "rev-vdW-DF2 points that relax a cluster, with the search for lower states (first steps chosen on PET-MAD-S v1.6.0, corrected to them), in the DFT code (146 atoms): 693 s on 16 vCPUs (AMD EPYC).", "HSE06+D3(BJ) single point of a cluster on its slab, with the search for lower states, in the DFT code, 2 runs (146 atoms): 260 to 477 s each on one H200.", "r²SCAN+rVV10 single points of a cluster lifted off its slab, with the search for lower states, in the DFT code, 2 runs (6 atoms): 505 to 559 s each on 8 vCPUs (AMD EPYC).", "PBEsol points that relax a cluster, with the search for lower states, in the DFT code (146 atoms): 684 s on 16 vCPUs (AMD EPYC).", "rev-vdW-DF2 points that relax a cluster, with the search for lower states, in the DFT code (146 atoms): 890 s on 16 vCPUs (AMD EPYC)."]}